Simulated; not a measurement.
{"title": "Diffusion of Cl through Pt, as an interstitial", "series": ["Cl in elemental metals, between the sites", "Light impurities in Pt, between the sites"], "method": "Plane-wave PAW DFT in VASP 6.6.1, in a neutral periodic cell of the ideal crystal, of fixed size, with no spin–orbit coupling. The supercells have no spin, though PBEsol tested the guest's main structures for a moment. The learned potentials PET-OMat-S 1.0 and PET-MAD-S 1.6 proposed structures and shaped the optimiser's steps, and give none of the values. r²SCAN relaxed them with quicker settings: a coarse 2×2×2 k-mesh, a smearing of 0.2 eV, a cutoff of 400 eV, and softer PAW datasets, some with fewer semicore shells. Those also gave the guest's force constants, by central differences with the host held still. Its final energies are single points at 500 eV, with the recommended or harder datasets, on a 5×5×5 mesh in the coarse mesh's density (Harris's energy), extrapolated from a smearing of 0.1 eV to none. For those each structure was given any symmetry that it had within 0.1 Å, and stretched to those datasets' lattice, which was relaxed at 800 eV. r²SCAN+rVV10, PBEsol and RPBE gave single points at those structures on the coarse mesh, stretched to each one's own lattice (for r²SCAN+rVV10 only to first order, by the pressure), and take r²SCAN's correction for the mesh and its force constants. Each relaxed its own gases and elements.", "search": "Between them the potentials found 6 forms and tried 38 paths. r²SCAN's runs on those that could matter numbered 3 for single points, 1 for relaxations and 1 for searches for saddles. Each new saddle that converged was followed down to its ends. Twenty random cases were searched again, harder and from another seed but with the same potentials. They gave no path that was over 0.02 eV (1%) lower. The guest may push out a host atom that stays near, but the crystal has no other defect. In a real film, grain boundaries are often much faster than the lattice.", "definitions": "A migration barrier is the highest saddle of the lowest path found on which the guest can travel without end in those directions, over its lowest form. Directions are on the conventional cell's three axes. The diffusivity is a lone interstitial's, from harmonic transition-state theory for each hop found, summed over the crystal's network of them. It counts only the guest's own vibrations, and leaves out the host's, tunnelling, recrossing, expansion, melting and changes of phase. The theory fails where a barrier is under a few kT, and an error of 0.1 eV is 0.75 decades at 400 °C. The activation energy and D₀ are those of the tangent to ln D against 1/kT. The permeability is the interstitials' steady flux times a film's thickness, with 1 bar of each named gas on one side and no guest on the other. It assumes a dilute solution, surfaces in equilibrium with the gases, and that no compound of the guest forms, so under a reactive gas it's only a coefficient, to be scaled down to the guest's real activity. A relaxation volume is the defect's swelling of the crystal at a fixed shape: the rise in the cell's pressure times its volume, over the bulk modulus for an even scaling of the perfect crystal. A free crystal's can differ much where the crystal is anisotropic or its atoms shift under pressure, and a small one even in sign. The strain energy is roughly what the even swelling would release, and hasn't been taken off.", "known_errors": "We found no sound measurement for this sort of guest and host, so these values are unchecked. In tests, a still finer mesh moved barriers by up to 0.04 eV (3%) in eight cases, harder datasets at 600 eV by up to 0.01 eV (1%) in six, and a self-consistent density by as much in five. The fine mesh's own correction can be 0.2 eV (about 10%), so the path that the coarse one chose may not be quite the lowest. The cell's size wasn't tested. Relaxation volumes come from the coarse mesh, and were up to 12% off for five interstitials, and probably about 20% for copper's vacancy, though one doubtful test gave 50%. A hop that seemed to lie well under the highest had only one single point, which can miss its top.", "doubts": ["In tests with spin in another program, r²SCAN gave this crystal moments, alone or around a vacancy, which are probably an error of that functional. These runs leave them out.", "Some of these results are doubtful; see the notes after them."], "host": {"name": "Pt", "structure": "face-centred cubic", "space_group": "Fm-3m (225)", "r²SCAN lattice constants, Å": [3.944, 3.944, 3.944], "r²SCAN bulk modulus, under a uniform stretch with no relaxation, GPa": 271, "supercell": "108 sites, about 12 Å or more from their images"}, "traps": "In r²SCAN, a vacancy binds this guest by 3.25 eV. With vacancies in equilibrium, r²SCAN has only about 10^-22 of the guests as interstitials at 400 °C. So a measured diffusivity would be that much lower, unless the guest moves faster with vacancies, which wasn't calculated. Such traps lower the effective diffusivity, but not the steady permeation by interstitials.", "values": {"migration barrier in all three dimensions, eV": {"static": {"r²SCAN": 1.01, "r²SCAN+rVV10": 1.02, "PBEsol": 0.95, "RPBE": 0.88}, "with zero-point energies": {"r²SCAN": 0.98, "r²SCAN+rVV10": 0.99, "PBEsol": 0.92, "RPBE": 0.85}}, "agreement": "r²SCAN, r²SCAN+rVV10, PBEsol and RPBE put the lowest static barrier from 0.88 to 1.02 eV, a spread of 14% of r²SCAN's value.", "diffusivity": {"log₁₀ D, with D in m²/s": {"100 °C": {"r²SCAN": -19.8, "r²SCAN+rVV10": -19.9, "PBEsol": -19.0, "RPBE": -18.1}, "400 °C": {"r²SCAN": -13.8, "r²SCAN+rVV10": -13.9, "PBEsol": -13.4, "RPBE": -12.8}, "800 °C": {"r²SCAN": -11.0, "r²SCAN+rVV10": -11.0, "PBEsol": -10.7, "RPBE": -10.4}}, "activation energy at 400 °C, eV": {"r²SCAN": 1.0, "r²SCAN+rVV10": 1.01, "PBEsol": 0.95, "RPBE": 0.88}, "log₁₀ D₀ at 400 °C, with D₀ in m²/s": {"r²SCAN": -6.3, "r²SCAN+rVV10": -6.3, "PBEsol": -6.3, "RPBE": -6.3}}, "log₁₀ of the permeability, in atoms m⁻¹ s⁻¹": {"under Cl₂": {"100 °C": {"r²SCAN": -67.4, "r²SCAN+rVV10": -67.4, "PBEsol": -68.9, "RPBE": -66.5}, "400 °C": {"r²SCAN": -29.5, "r²SCAN+rVV10": -29.5, "PBEsol": -30.3, "RPBE": -29.0}, "800 °C": {"r²SCAN": -11.8, "r²SCAN+rVV10": -11.8, "PBEsol": -12.3, "RPBE": -11.5}}, "under HCl and H₂": {"100 °C": {"r²SCAN": -80.7, "r²SCAN+rVV10": -80.6, "PBEsol": -81.7, "RPBE": -79.0}, "400 °C": {"r²SCAN": -37.0, "r²SCAN+rVV10": -37.0, "PBEsol": -37.6, "RPBE": -36.1}, "800 °C": {"r²SCAN": -16.7, "r²SCAN+rVV10": -16.7, "PBEsol": -17.1, "RPBE": -16.1}}}}, "the lowest form, in r²SCAN": {"form": "The guest lies 1.71 Å from the nearest site, which is one of Pt.", "guest's nearest atoms' distances, Å": {"Pt": [2.15, 2.15, 2.15, 2.15]}, "guest's Bader charge, e": -0.16, "guest's Bader volume, Å³": 11.4, "quanta of the guest's vibrations, meV": [50, 50, 50], "relaxation volume, Å³": 25.7, "strain energy of the fixed cell, eV": 0.34, "atoms around the guest (x y z from it, Å)": "Pt -1.24 -1.24 1.24; Pt 1.24 -1.24 -1.24; Pt -1.24 1.24 -1.24; Pt 1.24 1.24 1.24; Pt -0.98 -2.97 -0.98; Pt 0.98 -2.97 0.98; Pt -2.97 -0.98 -0.98; Pt -0.98 -0.98 -2.97; Pt 0.98 -0.98 2.97; Pt 2.97 -0.98 0.98; Pt -2.97 0.98 0.98; Pt -0.98 0.98 2.97; Pt 0.98 0.98 -2.97; Pt 2.97 0.98 -0.98; Pt -0.98 2.97 0.98; Pt 0.98 2.97 -0.98"}, "the highest saddle for travel in all three dimensions, in r²SCAN": {"on a hop in which": "the guest moves 1.7 Å", "form": "The guest lies 1.68 Å from the nearest site, which is one of Pt.", "guest's nearest atoms' distances, Å": {"Pt": [2.18, 2.18, 2.18, 2.57, 2.57, 2.57]}, "guest's Bader charge, e": -0.24, "guest's Bader volume, Å³": 11.4, "quanta of the guest's vibrations across the path, meV": [46, 46], "relaxation volume, Å³": 26.3, "strain energy of the fixed cell, eV": 0.35, "atoms around the guest (x y z from it, Å)": "Pt 0.52 -2.05 -0.52; Pt -2.05 0.52 -0.52; Pt 0.52 0.52 2.05; Pt 0.43 0.43 -2.50; Pt 2.50 0.43 -0.43; Pt 0.43 2.50 -0.43; Pt -1.66 -1.66 1.66; Pt -1.58 -1.58 -2.32; Pt 2.32 -1.58 1.58; Pt -1.58 2.32 1.58"}, "path": {"about": "These hops can be repeated without end, with any steps between forms that differ by under 0.35 Å, which are taken to have no barrier and aren't listed. Energies here are r²SCAN's with the quicker settings, which can be 0.1 eV or more off, over form A, which is the lowest. A form with no energy wasn't fully relaxed in DFT, and its shape may be a learned potential's.", "forms": {"A": {"energy, eV": 0.0, "form": "The guest lies 1.71 Å from the nearest site, which is one of Pt.", "guest's nearest atoms' distances, Å": {"Pt": [2.15, 2.15, 2.15, 2.15]}}, "B": {"energy, eV": null, "form": "The guest lies 1.97 Å from the nearest site, which is one of Pt.", "guest's nearest atoms' distances, Å": {"Pt": [2.29, 2.3, 2.3, 2.3, 2.3, 2.3]}}}, "hops": [{"from": "A", "to": "B", "in which": "the guest moves 1.7 Å", "top, eV": 0.99}, {"from": "B", "to": "A", "in which": "the guest moves 1.7 Å", "top, eV": 0.99}]}, "notes_on_the_results": {"doubts": ["The fixed cell holds 0.34 eV of strain with the lowest interstitial, and in a larger one its energy would probably be lower by half of that or more.", "The fixed cell holds 0.35 eV of strain with the highest saddle, and in a larger one its energy would probably be lower by half of that or more."]}, "run_times": ["a perfect crystal, relaxed in r²SCAN in VASP, 3 runs (1 atoms): 50 to 105 s each on 32 vCPUs (AMD EPYC).", "a perfect crystal, relaxed in PBEsol in VASP, 2 runs (1 atoms): 38 to 56 s each on 32 vCPUs (AMD EPYC).", "a perfect crystal, relaxed in RPBE in VASP, 2 runs (1 atoms): 44 to 72 s each on 32 vCPUs (AMD EPYC).", "a perfect crystal, relaxed in r²SCAN+rVV10 in VASP, 2 runs (1 atoms): 81 to 87 s each on 32 vCPUs (AMD EPYC).", "a reference gas, relaxed in r²SCAN in VASP, with its vibrations, 3 runs (2 atoms): 197 to 272 s each on 16 vCPUs (AMD EPYC).", "a reference gas, relaxed in PBEsol in VASP, with its vibrations, 3 runs (2 atoms): 118 to 195 s each on 16 vCPUs (AMD EPYC).", "a reference gas, relaxed in RPBE in VASP, with its vibrations, 3 runs (2 atoms): 90 to 118 s each on 16 vCPUs (AMD EPYC).", "a reference gas, relaxed in r²SCAN+rVV10 in VASP, with its vibrations, 3 runs (2 atoms): 550 to 918 s each on 16 vCPUs (AMD EPYC).", "single points in r²SCAN and r²SCAN+rVV10 in VASP, with Bader charges by critic2, and r²SCAN's levels on the fine mesh, 3 runs (108 to 109 atoms): 2,208 to 4,585 s each on 32 vCPUs (AMD EPYC).", "a PBEsol single point in VASP, on the coarse mesh, 3 runs (108 to 109 atoms): 747 to 1,043 s each on 16 vCPUs (AMD EPYC).", "a RPBE single point in VASP, on the coarse mesh, 3 runs (108 to 109 atoms): 846 to 1,072 s each on 16 vCPUs (AMD EPYC).", "a search for forms and paths with the learned potential PET-OMat-S 1.0, which only proposes structures (109 atoms): 482 s on 8 vCPUs (AMD EPYC).", "a search for forms and paths with the learned potential PET-MAD-S 1.6, which only proposes structures (109 atoms): 726 s on 8 vCPUs (AMD EPYC).", "the choice of the next runs, with any further paths from the learned potential PET-OMat-S 1.0, 3 runs: 2 s each on 4 vCPUs (AMD EPYC).", "a r²SCAN single point in VASP, to screen a proposed structure, 3 runs (109 atoms): 921 to 1,067 s each on 16 vCPUs (AMD EPYC).", "a r²SCAN relaxation in VASP, with the guest's force constants (109 atoms): 2,393 s on 32 vCPUs (Intel Xeon).", "a r²SCAN search for a saddle in VASP, with the guest's force constants and a descent to its ends (109 atoms): 7,220 s on 32 vCPUs (AMD EPYC).", "PBEsol single points in VASP, with and without spin, 2 runs (109 atoms): 1,622 to 2,247 s each on 16 vCPUs (AMD EPYC)."]}